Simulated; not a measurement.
{"formula": "Ba3Cu3Zn8", "space_group": "Immm", "property": "Bader charges", "method": {"name": "r²SCAN, with Bader's analysis of the density", "program": "our DFT code", "known_error": "In our tests on over 100 crystals, our DFT code's and VASP's mean charges of an element differed by 0.01 e in the median, and by about 0.3 e at most, in perchlorates, where our DFT code's match a calculation with all the electrons."}, "notes": ["Sites are numbered by element in the order of the structure's list, and are given only where an element's atoms differ by 0.05 e or more.", "A Bader charge is not an oxidation state: in a salt it's usually smaller, and in an alloy it also counts how the atoms share the space.", "Our own script averages the atoms' charges, and gives any maximum of the density on a bond between two like atoms of a non-metal or metalloid to those atoms.", "Electrons between the atoms, as in an electride, count as an atom's unless the density has a maximum there."], "caution": "The crystal's structure or ground state is in some doubt; see the notes after the results.", "values": {"mean_charges_e": {"Ba": 1.19, "Cu": -0.45, "Zn": -0.28}, "charges_of_unlike_sites_e": {"Ba1": 1.24, "Ba2": 1.16, "Cu1": -0.52, "Cu2": -0.42, "Zn1": -0.21, "Zn2": -0.35}, "mean_basin_volumes_Å3": {"Ba": 28.8, "Cu": 19.6, "Zn": 20.2}}, "structure": {"cell": {"a": 4.374, "b": 11.34, "c": 12.356}, "sites": [["Ba", "2a", 0, 0, 0], ["Ba", "4i", 0, 0, 0.316], ["Cu", "2d", 0.5, 0, 0.5], ["Cu", "4h", 0, 0.2534, 0.5], ["Zn", "8l", 0, 0.288, 0.1], ["Zn", "8l", 0, 0.2993, 0.3067]], "relaxed_in": "r²SCAN", "starting_structure": "a guess, made by putting other elements into a known structure and scaling its cell"}, "ground_state": {"method": "r²SCAN", "program": "our DFT code", "energy_above_hull_meV_per_atom": 72, "magnetic_order": "none"}, "notes_on_the_results": {"notes": ["The remaining notes are on the crystal's structure and ground state.", "The crystal's relaxation moved far from the starting structure."]}, "run_times": {"this_property": ["Our DFT code, r²SCAN single point with Bader charges (14 atoms, 288 k-points): 13 s on 16 vCPUs (AMD EPYC)."]}}